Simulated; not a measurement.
{"formula": "Gd3VO7", "space_group": "C222_1", "property": "Bader charges", "method": {"name": "r²SCAN, with Bader's analysis of the density", "program": "our DFT code", "known_error": "In our tests on over 100 crystals, our DFT code's and VASP's mean charges of an element differed by 0.01 e in the median, and by about 0.3 e at most, in perchlorates, where our DFT code's match a calculation with all the electrons."}, "notes": ["Sites are numbered by element in the order of the structure's list, and are given only where an element's atoms differ by 0.05 e or more.", "A Bader charge is not an oxidation state: in a salt it's usually smaller, and in an alloy it also counts how the atoms share the space.", "Our own script averages the atoms' charges, and gives any maximum of the density on a bond between two like atoms of a non-metal or metalloid to those atoms.", "The remaining notes are on the crystal's structure and ground state.", "The gap in r²SCAN is typically 20 to 30% too narrow, by our tests.", "r²SCAN can choose the wrong magnetic order, or give one to a crystal that really has none."], "caution": "The crystal's structure or ground state is in some doubt; see the notes after the results.", "values": {"mean_charges_e": {"Gd": 2.15, "V": 2.39, "O": -1.26}, "charges_of_unlike_sites_e": {"O1": -1.4, "O2": -1.19, "O3": -1.38, "O4": -1.14, "O5": -1.3}, "mean_basin_volumes_Å3": {"Gd": 14.4, "V": 6.3, "O": 13.6}}, "structure": {"cell": {"a": 7.574, "b": 10.435, "c": 7.337}, "sites": [["Gd", "4a", 0.0502, 0, 0], ["Gd", "8c", 0.2306, 0.2726, 0.7631], ["V", "4a", 0.5086, 0, 0], ["O", "4b", 0, 0.1296, 0.25], ["O", "4b", 0, 0.556, 0.25], ["O", "4b", 0, 0.8604, 0.25], ["O", "8c", 0.1612, 0.3776, 0.0475], ["O", "8c", 0.1961, 0.3777, 0.4795]], "relaxed_in": "r²SCAN", "starting_structure": "a guess, made by putting other elements into another crystal's structure, and relaxing or resizing it with learned potentials"}, "ground_state": {"method": "r²SCAN", "program": "our DFT code", "energy_above_hull_meV_per_atom": 75, "magnetic_order": "antiferromagnetic", "kind_of_order_is_decided_in_this_method": false}, "notes_on_the_results": {"notes": ["The remaining notes are on the crystal's structure and ground state.", "Learned potentials relaxed some other structures of this formula and put them higher, and DFT didn't calculate them, so one may still be lower.", "The magnetic order is undecided, since the lowest states are too close to rank with confidence.", "The gap depends on the order: in r²SCAN and on the same k-points, another state, with a net moment of 7.0 μB per formula unit, has a gap that is 0.13 eV narrower."]}, "run_times": {"this_property": ["Our DFT code, r²SCAN single point with Bader charges (22 atoms, 128 k-points, spin-polarised): 92 s on 16 vCPUs (AMD EPYC)."]}}